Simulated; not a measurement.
{"formula": "Ca2AgGa7", "space_group": "P4mm", "property": "Bader charges", "method": {"name": "r²SCAN, with Bader's analysis of the density", "program": "our DFT code", "known_error": "In our tests on over 100 crystals, our DFT code's and VASP's mean charges of an element differed by 0.01 e in the median, and by about 0.3 e at most, in perchlorates, where our DFT code's match a calculation with all the electrons."}, "notes": ["Sites are numbered by element in the order of the structure's list, and are given only where an element's atoms differ by 0.05 e or more.", "A Bader charge is not an oxidation state: in a salt it's usually smaller, and in an alloy it also counts how the atoms share the space.", "Our own script averages the atoms' charges, and gives any maximum of the density on a bond between two like atoms of a non-metal or metalloid to those atoms.", "Electrons between the atoms, as in an electride, count as an atom's unless the density has a maximum there."], "values": {"mean_charges_e": {"Ca": 1.41, "Ag": -0.79, "Ga": -0.29}, "charges_of_unlike_sites_e": {"Ga1": -0.43, "Ga2": -0.57, "Ga3": -0.52, "Ga4": -0.07, "Ga5": -0.19}, "mean_basin_volumes_Å3": {"Ca": 14.7, "Ag": 24.4, "Ga": 20.6}}, "structure": {"cell": {"a": 4.193, "c": 11.271}, "sites": [["Ca", "1a", 0, 0, 0], ["Ca", "1b", 0.5, 0.5, 0.4992], ["Ag", "1a", 0, 0, 0.3866], ["Ga", "1a", 0, 0, 0.6119], ["Ga", "1b", 0.5, 0.5, 0.1067], ["Ga", "1b", 0.5, 0.5, 0.8877], ["Ga", "2c", 0.5, 0, 0.2431], ["Ga", "2c", 0.5, 0, 0.7512]], "relaxed_in": "r²SCAN", "starting_structure": "a guess, made by putting other elements into another crystal's structure, and relaxing or resizing it with learned potentials"}, "ground_state": {"method": "r²SCAN", "program": "our DFT code", "energy_above_hull_meV_per_atom": 3, "magnetic_order": "none"}, "run_times": {"this_property": ["Our DFT code, r²SCAN single point with Bader charges (10 atoms, 432 k-points): 35 s on 4 vCPUs (AMD EPYC)."]}}